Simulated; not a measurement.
{"formula": "KCrHfS4", "space_group": "Pm", "property": "Bader charges", "method": {"name": "r²SCAN, with Bader's analysis of the density", "program": "our DFT code", "known_error": "In our tests on over 100 crystals, our DFT code's and VASP's mean charges of an element differed by 0.01 e in the median, and by about 0.3 e at most, in perchlorates, where our DFT code's match a calculation with all the electrons."}, "notes": ["A Bader charge is not an oxidation state: in a salt it's usually smaller, and in an alloy it also counts how the atoms share the space.", "Our own script averages the atoms' charges, and gives any maximum of the density on a bond between two like atoms of a non-metal or metalloid to those atoms.", "The values leave out spin–orbit coupling.", "The remaining notes are on the crystal's structure and ground state.", "r²SCAN can choose the wrong magnetic order, or give one to a crystal that really has none."], "caution": "The crystal's structure or ground state is in some doubt; see the notes after the results.", "structure": {"cell": {"a": 6.121, "b": 3.641, "c": 7.86, "beta": 104.92}, "sites": [["K", "1a", 0, 0, 0], ["Cr", "1a", 0.1436, 0, 0.5064], ["Hf", "1b", 0.644, 0.5, 0.5029], ["S", "1a", 0.5324, 0, 0.6909], ["S", "1a", 0.7568, 0, 0.3166], ["S", "1b", 0.0514, 0.5, 0.6842], ["S", "1b", 0.2362, 0.5, 0.3271]], "relaxed_in": "r²SCAN", "starting_structure": "a guess, made by putting other elements into another crystal's structure, and relaxing or resizing it with learned potentials"}, "values": {"mean_charges_e": {"K": 0.84, "Cr": 1.42, "Hf": 2.27, "S": -1.13}, "mean_basin_volumes_Å3": {"K": 21.6, "Cr": 9.9, "Hf": 12.0, "S": 28.9}}, "ground_state": {"method": "r²SCAN", "program": "our DFT code", "energy_above_hull_meV_per_atom": 0, "magnetic_order": "antiferromagnetic"}, "notes_on_the_results": {"notes": ["The basins leave out 6% of the cell, where the density is under 0.001 electrons per bohr³.", "The remaining notes are on the crystal's structure and ground state.", "Without a U, the gap in r²SCAN of a compound with moments on an open d shell can be several times too narrow."]}, "run_times": {"this_property": ["Our DFT code, r²SCAN single point with Bader charges (14 atoms, 120 k-points, spin-polarised): 37 s on 16 vCPUs (Intel Xeon)."]}}